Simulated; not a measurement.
{"series": "Reactions of Ir(acac)3 in the gas: exchange at Ir–acac", "what_changes": "the other molecule", "about": "These values are gathered from the members' own records, and the series may have further members that aren't given here. A pair of members is compared in the methods that have both. The methods disagree on it if two put it in opposite orders, each by more than any stated margin, and it's otherwise too close to tell if one is within that margin. Signs are counted likewise. A percentage is null where the mean size is within the margin. Agreement between methods doesn't show that they're right.", "quantities": [{"quantity": "the reaction's enthalpy at 298 K, in kJ/mol", "methods_and_checks": ["Single points in def2-TZVPD in PySCF, on ωB97X-D3(BJ) structures (or in a few cases ωB97X-V's) that the learned potential OrbMol-v2 proposed, with harmonic thermal terms. Each is one reaction of free molecules in the gas, which was listed by rule, and the pair may react faster in another way. Against measurements on small molecules, ωB97M-V missed three of our five marks. Its reaction enthalpies are off by 7 kJ/mol on average (8%) in 27 cases with no transition metal, which passed, and by 20 (24%) in 14 with one, which missed. Its 16 rates of abstraction are off threefold on average, which passed. Its 12 other rates are off twentyfold, and their changes between like cases by 106%, which missed. The worst are its only two of transition metals: Ti(NMe2)4 with NH3 is ten million times too slow, for no known reason, and Fe(CO)4 with H2, which changes spin, 20,000 times too fast. Its 20 activation energies are off by 7 kJ/mol (42%), which missed. In that order CCSD(T), which lacks that Ti case, is off by 6%, 16%, elevenfold, eightfold and 21%. Four more cases have no calculated rate. Nearly all the rates are of silanes and germanes, and none is of Mo, W, Ru, Rh or Ir, nor of an exchange between centres, a silylation, an addition to an oxo or a transfer of O."], "members": [{"member": "Ir(acac)3 + AlH3 → IrH(acac)2 + AlH2(acac) (acac is acetylacetonate, C5H7O2)", "note": "Its own record has doubts.", "ωB97M-V": -179.3, "PW6B95-D3(BJ)": -190.2, "PBE0-D3(BJ)": -185.2, "r²SCAN-D4": -178.6}, {"member": "Ir(acac)3 + BH3 → IrH(acac)2 + BH2OC(CH3)(CHC(CH3)(O)) (acac is acetylacetonate, C5H7O2)", "ωB97M-V": -97.7, "PW6B95-D3(BJ)": -111.8, "PBE0-D3(BJ)": -110.5, "r²SCAN-D4": -93.9}, {"member": "Ir(acac)3 + CH3OH → Ir(CH3O)(acac)2 + Hacac (acac is acetylacetonate, C5H7O2)", "ωB97M-V": 173.0, "PW6B95-D3(BJ)": 165.5, "PBE0-D3(BJ)": 166.6, "r²SCAN-D4": 160.4}, {"member": "Ir(acac)3 + HCl → Ir(acac)2Cl + Hacac (acac is acetylacetonate, C5H7O2)", "ωB97M-V": 102.1, "PW6B95-D3(BJ)": 95.2, "PBE0-D3(BJ)": 94.9, "r²SCAN-D4": 109.9}, {"member": "Ir(acac)3 + HI → Ir(acac)2I + Hacac (acac is acetylacetonate, C5H7O2)", "ωB97M-V": 54.0, "PW6B95-D3(BJ)": 42.2, "PBE0-D3(BJ)": 42.1, "r²SCAN-D4": 62.2}, {"member": "Ir(acac)3 + SiH4 → Ir(SiH3)(acac)2 + Hacac (acac is acetylacetonate, C5H7O2)", "note": "Its own record has doubts.", "ωB97M-V": 13.1, "PW6B95-D3(BJ)": 1.4, "PBE0-D3(BJ)": -4.0, "r²SCAN-D4": 14.2}], "agreement": {"margin": 4.0, "all methods": {"on_each_member's_sign": {"agree": 5, "disagree": 0, "too_close_to_tell": 1}, "on_each_pair's_order": {"agree": 15, "disagree": 0}}, "PW6B95-D3(BJ) against ωB97M-V": {"on_each_member's_sign": {"agree": 5, "disagree": 0, "too_close_to_tell": 1}, "on_each_pair's_order": {"agree": 15, "disagree": 0}, "mean_difference": -10.5, "mean_absolute_difference_as_percent_of_the_mean_size": 10.2, "mean_absolute_difference_in_changes_between_members_as_percent_of_their_mean_size": 2.1}, "PBE0-D3(BJ) against ωB97M-V": {"on_each_member's_sign": {"agree": 5, "disagree": 0, "too_close_to_tell": 1}, "on_each_pair's_order": {"agree": 15, "disagree": 0}, "mean_difference": -10.2, "mean_absolute_difference_as_percent_of_the_mean_size": 9.9, "mean_absolute_difference_in_changes_between_members_as_percent_of_their_mean_size": 3.3}, "r²SCAN-D4 against ωB97M-V": {"on_each_member's_sign": {"agree": 6, "disagree": 0}, "on_each_pair's_order": {"agree": 15, "disagree": 0}, "mean_difference": 1.5, "mean_absolute_difference_as_percent_of_the_mean_size": 5.5, "mean_absolute_difference_in_changes_between_members_as_percent_of_their_mean_size": 5.3}}}, {"quantity": "the enthalpy of the fastest path's highest saddle over the free reactants at 298 K, in kJ/mol", "methods_and_checks": ["Single points in def2-TZVPD in PySCF, on ωB97X-D3(BJ) structures (or in a few cases ωB97X-V's) that the learned potential OrbMol-v2 proposed, with harmonic thermal terms. Each is one reaction of free molecules in the gas, which was listed by rule, and the pair may react faster in another way. Against measurements on small molecules, ωB97M-V missed three of our five marks. Its reaction enthalpies are off by 7 kJ/mol on average (8%) in 27 cases with no transition metal, which passed, and by 20 (24%) in 14 with one, which missed. Its 16 rates of abstraction are off threefold on average, which passed. Its 12 other rates are off twentyfold, and their changes between like cases by 106%, which missed. The worst are its only two of transition metals: Ti(NMe2)4 with NH3 is ten million times too slow, for no known reason, and Fe(CO)4 with H2, which changes spin, 20,000 times too fast. Its 20 activation energies are off by 7 kJ/mol (42%), which missed. In that order CCSD(T), which lacks that Ti case, is off by 6%, 16%, elevenfold, eightfold and 21%. Four more cases have no calculated rate. Nearly all the rates are of silanes and germanes, and none is of Mo, W, Ru, Rh or Ir, nor of an exchange between centres, a silylation, an addition to an oxo or a transfer of O."], "members": [{"member": "Ir(acac)3 + AlH3 → IrH(acac)2 + AlH2(acac) (acac is acetylacetonate, C5H7O2)", "note": "Its own record has doubts.", "ωB97M-V": -58.7, "PW6B95-D3(BJ)": -56.8, "PBE0-D3(BJ)": -59.7, "r²SCAN-D4": -53.3}, {"member": "Ir(acac)3 + BH3 → IrH(acac)2 + BH2OC(CH3)(CHC(CH3)(O)) (acac is acetylacetonate, C5H7O2)", "ωB97M-V": 17.7, "PW6B95-D3(BJ)": 11.1, "PBE0-D3(BJ)": 14.9, "r²SCAN-D4": 14.4}, {"member": "Ir(acac)3 + CH3OH → Ir(CH3O)(acac)2 + Hacac (acac is acetylacetonate, C5H7O2)", "ωB97M-V": 83.5, "PW6B95-D3(BJ)": 87.4, "PBE0-D3(BJ)": 89.2, "r²SCAN-D4": 83.8}, {"member": "Ir(acac)3 + HCl → Ir(acac)2Cl + Hacac (acac is acetylacetonate, C5H7O2)", "ωB97M-V": 108.5, "PW6B95-D3(BJ)": 110.4, "PBE0-D3(BJ)": 109.9, "r²SCAN-D4": 104.4}, {"member": "Ir(acac)3 + HI → Ir(acac)2I + Hacac (acac is acetylacetonate, C5H7O2)", "ωB97M-V": 89.5, "PW6B95-D3(BJ)": 88.6, "PBE0-D3(BJ)": 87.5, "r²SCAN-D4": 89.3}, {"member": "Ir(acac)3 + SiH4 → Ir(SiH3)(acac)2 + Hacac (acac is acetylacetonate, C5H7O2)", "note": "Its own record has doubts.", "ωB97M-V": 86.4, "PW6B95-D3(BJ)": 84.3, "PBE0-D3(BJ)": 68.0, "r²SCAN-D4": 65.3}], "agreement": {"margin": 4.0, "all methods": {"on_each_member's_sign": {"agree": 6, "disagree": 0}, "on_each_pair's_order": {"agree": 12, "disagree": 0, "too_close_to_tell": 3}}, "PW6B95-D3(BJ) against ωB97M-V": {"on_each_member's_sign": {"agree": 6, "disagree": 0}, "on_each_pair's_order": {"agree": 12, "disagree": 0, "too_close_to_tell": 3}, "mean_difference": -0.317, "mean_absolute_difference_as_percent_of_the_mean_size": 3.9, "mean_absolute_difference_in_changes_between_members_as_percent_of_their_mean_size": 6.4}, "PBE0-D3(BJ) against ωB97M-V": {"on_each_member's_sign": {"agree": 6, "disagree": 0}, "on_each_pair's_order": {"agree": 12, "disagree": 0, "too_close_to_tell": 3}, "mean_difference": -2.85, "mean_absolute_difference_as_percent_of_the_mean_size": 7.0, "mean_absolute_difference_in_changes_between_members_as_percent_of_their_mean_size": 12.7}, "r²SCAN-D4 against ωB97M-V": {"on_each_member's_sign": {"agree": 6, "disagree": 0}, "on_each_pair's_order": {"agree": 13, "disagree": 0, "too_close_to_tell": 2}, "mean_difference": -3.83, "mean_absolute_difference_as_percent_of_the_mean_size": 7.7, "mean_absolute_difference_in_changes_between_members_as_percent_of_their_mean_size": 14.1}}}]}